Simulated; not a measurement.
{"series": "On Co(0001) with an adatom, one Co atom takes one CH₃COO after another", "what_changes": "their number", "about": "These values are gathered from the members' own records, and the series may have further members that aren't given here. A pair of members is compared in the methods that have both. The methods disagree on it if two put it in opposite orders, each by more than any stated margin, and it's otherwise too close to tell if one is within that margin. Signs are counted likewise. A percentage is null where the mean size is within the margin. Agreement between methods doesn't show that they're right.", "quantities": [{"quantity": "the energy to take up the last ligand from its acid, in eV", "methods_and_checks": ["A model of a step in thermal atomic layer etching. Materials and reagents are varied systematically, so this pair needn't be a known or workable etch. Each value is the energy of its equation's right side less the left, so a large positive one is a very unfavourable step. What isn't in square brackets is a gas. Each gas is the one written molecule, though some would condense or form dimers, as those of Al and Ga do strongly. Plane-wave PAW DFT, with no zero-point terms. Learned potentials proposed the structures, r²SCAN+rVV10 converged them, and any other method is a single point on those. RPBE has no dispersion term, so can put a state that dispersion binds, as it does a large adsorbed molecule, far too high. This sort of step hasn't been checked against measurements on surfaces."], "members": [{"member": "1", "note": "[surface] + CH₃COOH → [Co with 1 CH₃COO] + 0.5 H₂. Its own record lists a doubt.", "r²SCAN+rVV10": -1.84, "rev-vdW-DF2": -1.34, "RPBE": -0.54}, {"member": "2", "note": "[Co with 1 CH₃COO] + CH₃COOH → [Co with 2 CH₃COO] + 0.5 H₂.", "r²SCAN+rVV10": -1.66, "rev-vdW-DF2": -1.12, "RPBE": -0.19}], "agreement": {"margin": 0.03, "rev-vdW-DF2 against r²SCAN+rVV10": {"on_each_member's_sign": {"agree": 2, "disagree": 0}, "on_each_pair's_order": {"agree": 1, "disagree": 0}, "mean_difference": 0.52, "mean_absolute_difference_as_percent_of_the_mean_size": 29.7, "mean_absolute_difference_in_changes_between_members_as_percent_of_their_mean_size": 22.2}, "RPBE against r²SCAN+rVV10": {"on_each_member's_sign": {"agree": 2, "disagree": 0}, "on_each_pair's_order": {"agree": 1, "disagree": 0}, "mean_difference": 1.39, "mean_absolute_difference_as_percent_of_the_mean_size": 79.1, "mean_absolute_difference_in_changes_between_members_as_percent_of_their_mean_size": 94.4}}}, {"quantity": "the energy for the atom to leave with its ligands, in eV", "methods_and_checks": ["A model of a step in thermal atomic layer etching. Materials and reagents are varied systematically, so this pair needn't be a known or workable etch. Each value is the energy of its equation's right side less the left, so a large positive one is a very unfavourable step. What isn't in square brackets is a gas. Each gas is the one written molecule, though some would condense or form dimers, as those of Al and Ga do strongly. Plane-wave PAW DFT, with no zero-point terms. Learned potentials proposed the structures, r²SCAN+rVV10 converged them, and any other method is a single point on those. RPBE has no dispersion term, so can put a state that dispersion binds, as it does a large adsorbed molecule, far too high. This sort of step hasn't been checked against measurements on surfaces."], "members": [{"member": "1", "note": "[Co with 1 CH₃COO] → [flat surface] + Co(CH₃COO). Its own record lists a doubt.", "r²SCAN+rVV10": 4.59, "rev-vdW-DF2": 4.17, "RPBE": 3.03}, {"member": "2", "note": "[Co with 2 CH₃COO] → [flat surface] + Co(CH₃COO)₂. In r²SCAN+rVV10 another spin of Co(CH₃COO)₂ lies within 0.3 eV, which the other methods didn't calculate and may prefer.", "r²SCAN+rVV10": 3.81, "rev-vdW-DF2": 3.29, "RPBE": 1.41}], "agreement": {"margin": 0.03, "all methods but RPBE": {"on_each_member's_sign": {"agree": 2, "disagree": 0}, "on_each_pair's_order": {"agree": 1, "disagree": 0}}, "all methods": {"on_each_member's_sign": {"agree": 2, "disagree": 0}, "on_each_pair's_order": {"agree": 1, "disagree": 0}}, "rev-vdW-DF2 against r²SCAN+rVV10": {"on_each_member's_sign": {"agree": 2, "disagree": 0}, "on_each_pair's_order": {"agree": 1, "disagree": 0}, "mean_difference": -0.47, "mean_absolute_difference_as_percent_of_the_mean_size": 11.2, "mean_absolute_difference_in_changes_between_members_as_percent_of_their_mean_size": 12.8}, "RPBE against r²SCAN+rVV10": {"on_each_member's_sign": {"agree": 2, "disagree": 0}, "on_each_pair's_order": {"agree": 1, "disagree": 0}, "mean_difference": -1.98, "mean_absolute_difference_as_percent_of_the_mean_size": 47.1, "mean_absolute_difference_in_changes_between_members_as_percent_of_their_mean_size": 107.7}}}, {"quantity": "the energy of the whole removal from this site, in eV", "methods_and_checks": ["A model of a step in thermal atomic layer etching. Materials and reagents are varied systematically, so this pair needn't be a known or workable etch. Each value is the energy of its equation's right side less the left, so a large positive one is a very unfavourable step. What isn't in square brackets is a gas. Each gas is the one written molecule, though some would condense or form dimers, as those of Al and Ga do strongly. Plane-wave PAW DFT, with no zero-point terms. Learned potentials proposed the structures, r²SCAN+rVV10 converged them, and any other method is a single point on those. RPBE has no dispersion term, so can put a state that dispersion binds, as it does a large adsorbed molecule, far too high. This sort of step hasn't been checked against measurements on surfaces."], "members": [{"member": "1", "note": "[surface] + CH₃COOH → [flat surface] + Co(CH₃COO) + 0.5 H₂. Its own record lists a doubt.", "r²SCAN+rVV10": 2.75, "rev-vdW-DF2": 2.83, "RPBE": 2.49}, {"member": "2", "note": "[surface] + 2 CH₃COOH → [flat surface] + Co(CH₃COO)₂ + H₂. In r²SCAN+rVV10 another spin of Co(CH₃COO)₂ lies within 0.3 eV, which the other methods didn't calculate and may prefer.", "r²SCAN+rVV10": 0.31, "rev-vdW-DF2": 0.84, "RPBE": 0.68}], "agreement": {"margin": 0.03, "all methods but RPBE": {"on_each_member's_sign": {"agree": 2, "disagree": 0}, "on_each_pair's_order": {"agree": 1, "disagree": 0}}, "all methods": {"on_each_member's_sign": {"agree": 2, "disagree": 0}, "on_each_pair's_order": {"agree": 1, "disagree": 0}}, "rev-vdW-DF2 against r²SCAN+rVV10": {"on_each_member's_sign": {"agree": 2, "disagree": 0}, "on_each_pair's_order": {"agree": 1, "disagree": 0}, "mean_difference": 0.305, "mean_absolute_difference_as_percent_of_the_mean_size": 19.9, "mean_absolute_difference_in_changes_between_members_as_percent_of_their_mean_size": 18.4}, "RPBE against r²SCAN+rVV10": {"on_each_member's_sign": {"agree": 2, "disagree": 0}, "on_each_pair's_order": {"agree": 1, "disagree": 0}, "mean_difference": 0.055, "mean_absolute_difference_as_percent_of_the_mean_size": 20.6, "mean_absolute_difference_in_changes_between_members_as_percent_of_their_mean_size": 25.8}}}, {"quantity": "the energy of the whole removal from the bulk crystal, in eV", "methods_and_checks": ["A model of a step in thermal atomic layer etching. Materials and reagents are varied systematically, so this pair needn't be a known or workable etch. Each value is the energy of its equation's right side less the left, so a large positive one is a very unfavourable step. What isn't in square brackets is a gas. Each gas is the one written molecule, though some would condense or form dimers, as those of Al and Ga do strongly. Plane-wave PAW DFT, with no zero-point terms. Learned potentials proposed the structures, r²SCAN+rVV10 converged them, and any other method is a single point on those. RPBE has no dispersion term, so can put a state that dispersion binds, as it does a large adsorbed molecule, far too high. This sort of step hasn't been checked against measurements on surfaces."], "members": [{"member": "1", "note": "[Co's share of the crystal] + CH₃COOH → Co(CH₃COO) + 0.5 H₂. Its own record lists a doubt.", "r²SCAN+rVV10": 3.6, "rev-vdW-DF2": 3.9, "RPBE": 3.33}, {"member": "2", "note": "[Co's share of the crystal] + 2 CH₃COOH → Co(CH₃COO)₂ + H₂. In r²SCAN+rVV10 another spin of Co(CH₃COO)₂ lies within 0.3 eV, which the other methods didn't calculate and may prefer.", "r²SCAN+rVV10": 1.16, "rev-vdW-DF2": 1.91, "RPBE": 1.52}], "agreement": {"margin": 0.03, "all methods but RPBE": {"on_each_member's_sign": {"agree": 2, "disagree": 0}, "on_each_pair's_order": {"agree": 1, "disagree": 0}}, "all methods": {"on_each_member's_sign": {"agree": 2, "disagree": 0}, "on_each_pair's_order": {"agree": 1, "disagree": 0}}, "rev-vdW-DF2 against r²SCAN+rVV10": {"on_each_member's_sign": {"agree": 2, "disagree": 0}, "on_each_pair's_order": {"agree": 1, "disagree": 0}, "mean_difference": 0.525, "mean_absolute_difference_as_percent_of_the_mean_size": 22.1, "mean_absolute_difference_in_changes_between_members_as_percent_of_their_mean_size": 18.4}, "RPBE against r²SCAN+rVV10": {"on_each_member's_sign": {"agree": 2, "disagree": 0}, "on_each_pair's_order": {"agree": 1, "disagree": 0}, "mean_difference": 0.045, "mean_absolute_difference_as_percent_of_the_mean_size": 13.2, "mean_absolute_difference_in_changes_between_members_as_percent_of_their_mean_size": 25.8}}}]}